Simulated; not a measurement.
{"material": "Fm-3m CdO(100) on I4₁/amd In₂S₃(001)", "family": "junctions of semiconductors and insulators", "design": {"substrate": "In2S3", "film": "CdO", "fit": 1}, "method": "One abrupt interface between two stoichiometric slabs in vacuum, at 0 K, with the film strained to the substrate. Indices are on the axes of each space group's standard setting. Each crystal was relaxed beforehand in r²SCAN+rVV10 in VASP. The learned potential PET-MAD ranked its faces and endings, and with D3 chose the arrangement, and but for magnetic metals and some other magnets set the film's thinning and inner displacements and each slab's far face, which DFT holds as they are. r²SCAN+rVV10 in our DFT code (PAW, 480 eV, dipole correction) relaxed up to 6 Å on each side of the interface, and the same atoms of each slab alone, for up to three pairs of endings. The values are those of the pair with the highest work of separation less the cost of its two cuts, which is the potential's less what the bare slabs gain in DFT. Band edges are those of the unstrained bulk crystals in HSE06, plus any spin–orbit shift from r²SCAN in VASP, lined up by the atoms' potentials in each slab's middle, and followed to the interface along any field there.", "check_against_measurements": {"summary": "The valence offsets were compared with published measurements on 103 pairs, whatever face was measured, and the conduction offsets on 40, many of them derived from measured gaps. They were 0.91 and 0.93 eV off (root mean square). Half of the valence offsets were within 0.38 eV, but 19 missed by over 1 eV, and the worst by 3.9 eV. Sorted afterwards, those with a face that is said to be made neutral by a partly filled plane, or with a warning of a field, did no better than predicting no change, and those with a gap of over 6 eV were about 1.2 eV off. The work and the dipole are unchecked. About a fifth of the library was added after this comparison: most of its magnets, ordered alloys and semimetals, every crystal of over 24 atoms, and those with Pr, Nd or a noble gas.", "properties": {"valence offset": {"bar": "missed, with a mean error in a change of 0.92 eV, against a bar of 0.35 and 1.76 for predicting no change", "least_change_taken_as_resolved": "0.95 eV"}, "conduction offset": {"bar": "missed, with a mean error in a change of 0.70 eV, against a bar of 0.35 and 1.42 for predicting no change", "least_change_taken_as_resolved": "0.95 eV"}}}, "known_limit": "Our DFT code often warns that a k-mesh, which is shifted off Γ, lacks the crystal's symmetry. For 107 bulk crystals with that warning, the HSE06 gaps were within 0.1 eV of VASP's. Its effect on the slabs is untested.", "warnings": ["Only those faces of In₂S₃ that have small cells were tried, so it may have one of lower energy.", "Nothing tests how far the two crystals would react in time, or whether this interface could be grown. Other faces, endings or oxygen contents can give very different values."], "caution": "Some of these results are doubtful; see the notes after them.", "substrate": {"formula": "In2S3", "space_group": "I4_1/amd", "lattice_lengths_A": [7.643, 7.643, 32.488], "face": "(001)", "cells_in_the_ending": 1, "outer_planes_before_relaxing": "In₂S₄, In at 1.3 Å, In₂S₄ at 2.8 Å", "on_the_relaxed_bare_face": "each element's outermost atom lies at a depth of 0.0 Å for S and 0.6 Å for In", "hse06_gap_eV": 1.93, "r2scan_rvv10_gap_without_spin_orbit_coupling_eV": 1.45, "spin_orbit_coupling_included": true, "bare_ionisation_energy_eV": 6.74, "bare_electron_affinity_eV": 4.81}, "film": {"formula": "CdO", "space_group": "Fm-3m", "lattice_lengths_A": [4.706, 4.706, 4.706], "face": "(100)", "cells_in_the_ending": 1, "outer_planes_before_relaxing": "CdO, CdO at 2.4 Å", "on_the_relaxed_bare_face": "each element's outermost atom lies at a depth of 0.0 Å for O and 0.0 Å for Cd", "note": "The lattice lengths are the unstrained crystal's, and the bare levels the strained film's.", "hse06_gap_eV": 0.88, "r2scan_rvv10_gap_without_spin_orbit_coupling_eV": 0.06, "spin_orbit_coupling_included": true, "bare_ionisation_energy_eV": 5.68, "bare_electron_affinity_eV": 4.81}, "fit": "5 cells of CdO(100) on 1 of In₂S₃(001), with [031] along [010], in 58.4 Å² and 160 atoms; the film is strained by +2.7% and +2.7% in the plane and −2.3% along its normal", "values": {"valence_offset_eV": -0.45, "conduction_offset_eV": -1.5, "work_of_separation_J_per_m2": 0.87, "shortest_distance_across_A": 2.23, "interface_dipole_eV": -1.51, "alignment": "staggered (type II), with the lower conduction edge in CdO and the higher valence edge in In₂S₃"}, "standard_errors": {"valence_offset_eV": 0.2, "conduction_offset_eV": 0.2, "interface_dipole_eV": 0.2}, "definitions": {"valence_offset_eV": "The film's valence edge less the substrate's.", "conduction_offset_eV": "The film's conduction edge less the substrate's.", "work_of_separation_J_per_m2": "The energy to part the interface into two relaxed slabs, with the film still strained.", "shortest_distance_across_A": "The shortest distance between an atom of the substrate and one of the film.", "interface_dipole_eV": "How far joining raises the film's levels against the substrate's, from where a common vacuum level puts them.", "standard_errors": "Rough allowances for tied endings, a field in a slab, charge in r²SCAN's bands or a semimetal's gap on the k-mesh. They aren't statistical, and leave out the method's own error."}, "search": ["the learned potential PET-MAD, with D3's dispersion, relaxed 32 placings, and has a work of separation of 0.81 J/m² for this one", "In₂S₃ ends, before relaxing and in one cell of its face, in In₂S₄, In at 1.3 Å, In₂S₄ at 2.8 Å", "CdO ends, before relaxing and in one cell of its face, in CdO, CdO at 2.4 Å"], "other_endings": [], "bonding": "shortest distance across 2.23 Å (O–In, the film's atom first); contacts within 1.17 times their covalent radii and 0.7 Å of both atoms' shortest: O–In 3.4 per nm² at 2.23 Å, Cd–S 3.4 per nm² at 2.62–2.63 Å", "structure": {"cell_A": [[7.643, 0.0, 0.0], [0.0, 7.643, 0.0], [0.0, 0.0, 60.48]], "symbols": "S S In In S S In S S In In S S In S S In In S S S S In In S S In S S In In S S In S S In In S S S S In In S S In S S In In S S In S S In In S S Cd O Cd O Cd O Cd O Cd O Cd O Cd O Cd O Cd O Cd O Cd O Cd O Cd O Cd O Cd O Cd O Cd O Cd O Cd O Cd O Cd O Cd O Cd O Cd O Cd O Cd O Cd O Cd O Cd O Cd O Cd O Cd O Cd O Cd O Cd O Cd O Cd O Cd O Cd O Cd O Cd O Cd O Cd O Cd O Cd O Cd O Cd O Cd O Cd O Cd O", "substrate_atoms": 60, "positions_from_the_learned_potential_A": [[2.12, 3.82, 7.66], [5.52, 3.82, 7.66], [3.82, 5.73, 8.22], [3.82, 1.91, 8.22], [5.58, 7.64, 8.1], [2.06, 7.64, 8.1], [7.64, 3.82, 8.99], [3.82, 5.84, 10.75], [3.82, 1.8, 10.75], [5.81, 0.0, 10.64], [1.83, 7.64, 10.64], [0.0, 1.9, 10.64], [7.64, 5.74, 10.64], [3.82, 3.82, 12.13], [5.8, 0.0, 13.2], [1.84, 0.0, 13.2], [0.0, 1.76, 13.33], [0.0, 5.88, 13.33], [1.74, 3.82, 13.47], [5.9, 3.82, 13.47], [7.64, 2.08, 15.95], [7.64, 5.56, 15.95], [2.06, 3.82, 16.09], [5.58, 3.82, 16.09], [3.82, 5.66, 16.22], [3.82, 1.98, 16.22], [0.0, 0.0, 17.29], [1.96, 3.82, 18.74], [5.68, 3.82, 18.74], [3.82, 5.73, 18.77], [3.82, 1.91, 18.77], [5.68, 7.64, 18.8], [1.96, 7.64, 18.8], [0.0, 3.82, 20.25], [3.82, 5.8, 21.32], [3.82, 1.84, 21.32], [5.58, 0.0, 21.45], [2.06, 0.0, 21.45], [0.0, 1.74, 21.59], [0.0, 5.9, 21.59], [5.9, 7.64, 24.07], [1.74, 7.64, 24.07], [7.64, 2.06, 24.21], [7.64, 5.58, 24.21], [1.84, 3.82, 24.35], [5.8, 3.82, 24.35], [3.82, 0.0, 25.43], [0.04, 1.99, 26.85], [7.61, 5.66, 26.85], [1.94, 3.87, 26.89], [5.71, 3.77, 26.89], [3.86, 5.68, 26.93], [3.79, 1.97, 26.93], [0.0, 0.0, 28.31], [2.01, 3.91, 29.43], [5.63, 3.74, 29.43], [4.03, 5.7, 29.63], [3.62, 1.96, 29.63], [5.58, 0.13, 29.63], [2.08, 7.52, 29.62], [1.53, 4.63, 52.8], [2.29, 6.92, 52.82], [2.29, 6.92, 50.53], [1.53, 4.63, 50.53], [1.53, 4.63, 48.25], [2.29, 6.92, 48.25], [2.29, 6.92, 45.95], [1.53, 4.63, 45.95], [1.53, 4.63, 43.65], [2.29, 6.92, 43.65], [2.29, 6.92, 41.35], [1.53, 4.63, 41.35], [1.53, 4.63, 39.06], [2.29, 6.92, 39.06], [2.29, 6.92, 36.76], [1.53, 4.63, 36.76], [1.51, 4.61, 34.52], [2.38, 6.94, 34.41], [2.12, 6.8, 32.15], [1.38, 4.6, 32.33], [3.06, 1.57, 52.8], [3.82, 3.86, 52.82], [3.82, 3.86, 50.53], [3.06, 1.57, 50.53], [3.06, 1.57, 48.25], [3.82, 3.86, 48.25], [3.82, 3.86, 45.95], [3.06, 1.57, 45.95], [3.06, 1.57, 43.65], [3.82, 3.86, 43.65], [3.82, 3.86, 41.35], [3.06, 1.57, 41.35], [3.06, 1.57, 39.06], [3.82, 3.86, 39.06], [3.82, 3.86, 36.76], [3.06, 1.57, 36.76], [3.07, 1.55, 34.46], [3.82, 3.86, 34.51], [3.82, 3.84, 32.27], [3.33, 1.76, 31.8], [6.12, 3.1, 52.8], [6.88, 5.39, 52.82], [6.88, 5.39, 50.53], [6.11, 3.1, 50.53], [6.11, 3.1, 48.25], [6.88, 5.39, 48.25], [6.88, 5.39, 45.95], [6.11, 3.1, 45.95], [6.11, 3.1, 43.65], [6.88, 5.39, 43.65], [6.88, 5.39, 41.35], [6.11, 3.1, 41.35], [6.11, 3.1, 39.06], [6.88, 5.39, 39.06], [6.88, 5.39, 36.76], [6.11, 3.1, 36.76], [6.13, 3.11, 34.52], [6.76, 5.46, 34.46], [6.86, 5.33, 32.15], [6.23, 3.12, 32.34], [0.0, 0.04, 52.8], [0.76, 2.34, 52.82], [0.76, 2.33, 50.53], [7.64, 0.04, 50.53], [7.64, 0.04, 48.25], [0.76, 2.34, 48.25], [0.76, 2.34, 45.95], [7.64, 0.04, 45.95], [7.64, 0.04, 43.65], [0.76, 2.34, 43.65], [0.76, 2.34, 41.35], [7.64, 0.04, 41.35], [7.64, 0.04, 39.06], [0.76, 2.34, 39.06], [0.76, 2.34, 36.76], [7.64, 0.04, 36.76], [0.0, 0.04, 34.51], [0.88, 2.28, 34.47], [0.77, 2.39, 32.15], [0.01, 0.07, 32.3], [4.59, 6.16, 52.8], [5.35, 0.81, 52.82], [5.35, 0.8, 50.53], [4.58, 6.16, 50.53], [4.59, 6.16, 48.25], [5.35, 0.81, 48.25], [5.35, 0.81, 45.95], [4.59, 6.16, 45.95], [4.59, 6.16, 43.65], [5.35, 0.81, 43.65], [5.35, 0.81, 41.35], [4.59, 6.16, 41.35], [4.59, 6.16, 39.06], [5.35, 0.81, 39.06], [5.35, 0.81, 36.76], [4.59, 6.16, 36.76], [4.57, 6.17, 34.46], [5.26, 0.79, 34.42], [5.53, 0.91, 32.15], [4.33, 5.92, 31.8]], "relaxed_positions_A": [[2.12, 3.82, 7.66], [5.52, 3.82, 7.66], [3.82, 5.73, 8.22], [3.82, 1.91, 8.22], [5.58, 7.64, 8.1], [2.06, 7.64, 8.1], [7.64, 3.82, 8.99], [3.82, 5.84, 10.75], [3.82, 1.8, 10.75], [5.81, 0.0, 10.64], [1.83, 7.64, 10.64], [0.0, 1.9, 10.64], [7.64, 5.74, 10.64], [3.82, 3.82, 12.13], [5.8, 0.0, 13.2], [1.84, 0.0, 13.2], [0.0, 1.76, 13.33], [0.0, 5.88, 13.33], [1.74, 3.82, 13.47], [5.9, 3.82, 13.47], [7.64, 2.08, 15.95], [7.64, 5.56, 15.95], [2.06, 3.82, 16.09], [5.58, 3.82, 16.09], [3.82, 5.66, 16.22], [3.82, 1.98, 16.22], [0.0, 0.0, 17.29], [1.96, 3.82, 18.74], [5.68, 3.82, 18.74], [3.82, 5.73, 18.77], [3.82, 1.91, 18.77], [5.68, 7.64, 18.8], [1.96, 7.64, 18.8], [0.0, 3.82, 20.25], [3.82, 5.8, 21.32], [3.82, 1.84, 21.32], [5.58, 0.0, 21.45], [2.06, 0.0, 21.45], [0.0, 1.74, 21.59], [0.0, 5.9, 21.59], [5.9, 7.64, 24.07], [1.74, 7.64, 24.07], [7.64, 2.06, 24.21], [7.64, 5.58, 24.21], [1.84, 3.82, 24.35], [5.8, 3.82, 24.35], [3.82, 0.0, 25.43], [0.03, 1.99, 26.86], [7.62, 5.66, 26.86], [1.93, 3.87, 26.89], [5.71, 3.78, 26.89], [3.85, 5.68, 26.94], [3.79, 1.97, 26.94], [0.0, 0.0, 28.32], [2.01, 3.89, 29.46], [5.64, 3.76, 29.45], [4.01, 5.69, 29.63], [3.64, 1.97, 29.63], [5.58, 0.11, 29.65], [2.08, 7.54, 29.64], [1.53, 4.62, 52.8], [2.29, 6.92, 52.82], [2.29, 6.91, 50.53], [1.52, 4.62, 50.52], [1.53, 4.62, 48.25], [2.29, 6.91, 48.25], [2.29, 6.91, 45.95], [1.53, 4.62, 45.95], [1.53, 4.62, 43.65], [2.29, 6.91, 43.65], [2.29, 6.91, 41.35], [1.53, 4.62, 41.35], [1.53, 4.62, 39.05], [2.29, 6.91, 39.05], [2.29, 6.91, 36.75], [1.53, 4.62, 36.75], [1.5, 4.61, 34.52], [2.38, 6.94, 34.42], [2.11, 6.8, 32.15], [1.38, 4.61, 32.34], [3.06, 1.56, 52.8], [3.82, 3.86, 52.82], [3.82, 3.86, 50.53], [3.05, 1.57, 50.52], [3.05, 1.56, 48.25], [3.82, 3.86, 48.25], [3.82, 3.86, 45.95], [3.05, 1.56, 45.95], [3.05, 1.56, 43.65], [3.82, 3.86, 43.65], [3.82, 3.86, 41.35], [3.05, 1.56, 41.35], [3.05, 1.56, 39.05], [3.82, 3.86, 39.05], [3.82, 3.86, 36.75], [3.05, 1.56, 36.75], [3.07, 1.55, 34.44], [3.82, 3.86, 34.51], [3.82, 3.84, 32.28], [3.33, 1.77, 31.83], [6.11, 3.09, 52.8], [6.87, 5.39, 52.82], [6.88, 5.38, 50.53], [6.11, 3.09, 50.52], [6.11, 3.09, 48.25], [6.88, 5.39, 48.25], [6.88, 5.39, 45.95], [6.11, 3.09, 45.95], [6.11, 3.09, 43.65], [6.88, 5.39, 43.65], [6.88, 5.39, 41.35], [6.11, 3.09, 41.35], [6.11, 3.09, 39.05], [6.88, 5.39, 39.05], [6.88, 5.39, 36.75], [6.11, 3.09, 36.75], [6.13, 3.11, 34.52], [6.76, 5.45, 34.47], [6.85, 5.33, 32.14], [6.24, 3.1, 32.35], [-0.0, 0.03, 52.8], [0.76, 2.33, 52.82], [0.76, 2.33, 50.53], [7.64, 0.04, 50.52], [7.64, 0.04, 48.25], [0.76, 2.33, 48.25], [0.76, 2.33, 45.95], [7.64, 0.04, 45.95], [7.64, 0.04, 43.65], [0.76, 2.33, 43.65], [0.76, 2.33, 41.35], [7.64, 0.04, 41.35], [7.64, 0.04, 39.05], [0.76, 2.33, 39.05], [0.76, 2.33, 36.75], [7.64, 0.04, 36.75], [-0.0, 0.04, 34.5], [0.88, 2.27, 34.47], [0.77, 2.39, 32.14], [0.01, 0.06, 32.3], [4.58, 6.15, 52.8], [5.34, 0.8, 52.82], [5.35, 0.8, 50.53], [4.58, 6.15, 50.52], [4.58, 6.15, 48.25], [5.35, 0.8, 48.25], [5.35, 0.8, 45.95], [4.58, 6.15, 45.95], [4.58, 6.15, 43.65], [5.35, 0.8, 43.65], [5.35, 0.8, 41.35], [4.58, 6.15, 41.35], [4.58, 6.15, 39.05], [5.35, 0.8, 39.05], [5.35, 0.8, 36.75], [4.58, 6.15, 36.75], [4.56, 6.16, 34.44], [5.26, 0.77, 34.42], [5.53, 0.91, 32.16], [4.33, 5.91, 31.83]], "largest_force_eV_per_A": 0.05}, "notes_on_the_results": {"warnings": ["r²SCAN all but closes CdO's gap, so its edges are less sure.", "In r²SCAN's narrower gaps the two crystals' bands overlap, so charge that passes between them may make the offsets too small."]}, "run_times": ["structure search with the learned potential PET-MAD and D3 (160 atoms): 237 s on 16 vCPUs (Intel Xeon).", "r²SCAN+rVV10 potentials and edges of a bulk crystal in our DFT code, 2 runs (2 to 40 atoms): 6 to 16 s each on 16 vCPUs (AMD EPYC).", "HSE06 band edges of a bulk crystal in our DFT code (40 atoms): 16 s on 60 vCPUs (AMD EPYC).", "HSE06 band edges of a bulk crystal in our DFT code (2 atoms): 5 s on 16 vCPUs (AMD EPYC).", "r²SCAN+rVV10 relaxation of a slab in our DFT code, 3 runs (60 to 160 atoms): 20 to 496 s each on 16 vCPUs (AMD EPYC, Intel Xeon).", "r²SCAN+rVV10 single point of a slab in our DFT code, 3 runs (60 to 160 atoms): 41 to 444 s each on 16 vCPUs (AMD EPYC, Intel Xeon)."]}